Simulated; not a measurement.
{"property": "binding of a point defect to a dislocation", "host": "Nb", "host_structure": "bcc", "dislocation": "1/2⟨111⟩ screw dislocation", "burgers_vector": "1/2⟨111⟩, 2.83 Å long", "line": "⟨111⟩", "defect": "S in place of Nb", "series": ["Substitutes for Nb, and its vacancy, at the 1/2⟨111⟩ screw dislocation in Nb, by defect", "S in place of Nb at the dislocations of Nb, by dislocation", "Substitutional S at the 1/2⟨111⟩ screw dislocation in bcc elements, by host"], "definition": "The defect's energy in the perfect crystal less that at its best place found at the core, each over the same cell without it, so that a positive value means attraction. The defect is defined by the atoms added and removed, and may take any shape.", "cell": "A periodic cell of 405 atoms, 8.5 Å long along the line, has two straight dislocations of opposite sign. Each lies 20 Å from the nearest other, and the cell was strained to cancel its mean normal stresses across the line, which leaves shear stresses of up to 0.1 GPa. One dislocation takes the defect.", "method": "Plane-wave PAW DFT in our DFT code, at 0 K, with no vibrations or spin–orbit coupling. Every run has a cutoff of 330 eV (the middle of its fade, and below the program's default for many elements) and Gaussian smearing of 0.25 eV. PBEsol relaxed the structures, at its own lattice. The values in r²SCAN and RPBE are single points on those, scaled to each one's own volume. Each supercell's energy follows our DFT code's search for lower electronic states, magnetic ones included. The reference is a perfect supercell of 216 atoms with the same length along the line. Forces are under 0.02 eV/Å, with the atoms over 11 Å across the line from the defect held, on a 1×1×2 k-mesh that is shifted by a quarter step. Half-shifted meshes of 2×2×7 and 3×3×7 in the two cells, run from the same moments with no new search, change PBEsol's binding by +0.10 eV, which is added to each method's value. They also decide between places within 0.08 eV.", "search": "At the core the learned potential PET-MAD made 31 relaxations, from unlike sites and from random leaps. DFT relaxed 4 structures: the lowest of those and some sites picked for their strain or bonding. The perfect crystal was searched likewise, with 1 in DFT.", "known_errors": "This kind of calculation narrowly missed its check against measurements. r²SCAN gave 9 of 13 bindings within a factor of 1.5 (median error 18%), while H in Al, N in Fe, O in Ta and Ag in Al were 36 to 70% too weak. Differences between like cases had 13 of 16 signs right, but a median error of 53%, where 50% was allowed. That covers only the hosts Al, Fe, Ni, Cu, Ag, Ta and W. In a test with embedded-atom potentials, this cell bound a vacancy 1% more strongly in W and 7% more strongly in Fe than a cell over twice as wide. In 5 DFT repeats, a line at least half as long again changed the binding by 0.015 eV (3%) on average. In 11 random cases, a search twice as wide and from another seed changed none by over 0.03 eV (3%). On nine bindings in Al, Cu, Mo and W, eight of them in smaller cells, r²SCAN in VASP differed by 0.012 eV (2%) on average, and by at most 0.035 eV (9%). On 27 in Al, Nb and Ta it differed by 0.029 eV (4%) on average, and most for Fe, whose moments differed too: by 0.12 eV (14%) in Ta, and by 0.23 eV in Nb, where our DFT code found no binding. In 58 tests of r²SCAN, PBEsol and RPBE on small cells, these settings gave forces within 0.5% of those at 600 eV with the default cores.", "binding_energy_eV": {"PBEsol": 0.86, "r²SCAN": 0.9, "RPBE": 0.86}, "agreement": "All find attraction. They span 0.04 eV, or 5% of their mean size.", "by_place": {"about": "PBEsol's binding at each unlike place that it relaxed, on the relaxations' mesh, plus the finer meshes' change of the best place's binding. So the other rows can be 0.1 eV off.", "columns": ["x from the core's middle (Å)", "y", "the clean site's volume (% over the crystal's)", "nearest atoms", "binding (eV)"], "rows": [[-1.7, -0.9, 2.8, "8 Nb at 2.52–2.79 Å", 0.86], [-3.0, 1.4, 0.8, "9 Nb at 2.52–2.95 Å", 0.63], [1.5, 9.4, -0.6, "8 Nb at 2.52–2.84 Å", 0.15], [9.3, -9.7, 0.1, "10 Nb at 2.51–3.04 Å", 0.13, "between the dislocations"]]}, "structures_in_PBEsol": {"about": "Of the main states. Atoms are given in Å from the guest, with z along the line, and at the core y normal to {110}. The crystal's nearest neighbours are 2.83 Å apart. A Löwdin charge depends on its basis, and suits only a comparison of the two places.", "clean_core": {"atoms_unlike_the_crystal's_by_common_neighbour_analysis_in_2.83_ang_of_line": {"other": 3}}, "at_the_core": {"ang_from_the_core's_middle": 1.9, "clean_site's_Voronoi_volume_percent_over_the_crystal's": 2.8, "nearest_atoms": "8 Nb at 2.52–2.79 Å", "ang_off_its_site": 0.59, "host_atoms_that_moved_over_0.3_bonds": 0, "Lowdin_charge_e": -0.03, "moment_added_to_the_cell_muB": 0.0, "atoms": ["S 0.00 0.00 0.00", "Nb -0.89 -2.06 1.15", "Nb -2.23 0.31 -1.15", "Nb -0.70 2.49 0.23", "Nb 1.81 -1.86 -0.24", "Nb 0.52 0.37 -2.56", "Nb 0.59 0.24 2.57", "Nb -0.88 -2.01 -1.70", "Nb -2.19 0.28 1.71", "Nb 1.90 2.58 0.83", "Nb 3.22 0.33 -0.85", "Nb -0.83 2.72 -2.59", "Nb 1.95 -2.10 2.57", "Nb 1.93 2.71 -2.05", "Nb 3.34 0.28 2.02", "Nb -0.76 2.62 3.11", "Nb -3.63 -2.01 0.00", "Nb 1.89 -1.98 -3.12"]}, "in_the_perfect_crystal": {"nearest_atoms": "10 Nb at 2.50–3.07 Å", "ang_off_its_site": 0.46, "host_atoms_that_moved_over_0.3_bonds": 0, "Lowdin_charge_e": -0.1, "moment_added_to_the_cell_muB": 0.0, "atoms": ["S 0.00 0.00 0.00", "Nb -2.37 0.01 -0.78", "Nb 0.41 0.01 -2.62", "Nb -0.91 -2.26 1.15", "Nb -0.90 2.27 1.14", "Nb 1.71 -2.18 -0.66", "Nb 1.72 2.20 -0.67", "Nb 0.44 0.01 2.93", "Nb -0.94 -2.25 -1.67", "Nb -0.94 2.27 -1.68", "Nb -2.27 0.01 2.06", "Nb 3.10 0.01 1.18", "Nb 3.13 0.01 -1.68", "Nb 1.78 -2.32 2.16", "Nb 1.78 2.34 2.15"]}}, "run_times": ["PBEsol relaxation of the host alone in the dipole's cell, with a search for lower electronic states, in our DFT code (405 atoms): 86 s on one H200.", "a search of a defect's sites and shapes, with the learned potential PET-MAD, 2 runs (216 to 405 atoms): 61 to 213 s each on 16 vCPUs (AMD EPYC).", "PBEsol relaxation of the defect in the dipole's cell, with a search for lower electronic states, in our DFT code, 4 runs (405 atoms): 77 to 81 s each on one H100.", "PBEsol single point of the host alone in the dipole's cell, on a finer mesh, in our DFT code (405 atoms): 27 s on one H200.", "PBEsol single point of the defect in the dipole's cell, on a finer mesh, in our DFT code (405 atoms): 30 s on one H100.", "r²SCAN single point of the defect in the dipole's cell, with a search for lower electronic states, in our DFT code (405 atoms): 124 s on one H100.", "r²SCAN single point of the host alone in the dipole's cell, with a search for lower electronic states, in our DFT code (405 atoms): 124 s on one H100.", "RPBE single point of the defect in the dipole's cell, with a search for lower electronic states, in our DFT code (405 atoms): 68 s on one H100.", "RPBE single point of the host alone in the dipole's cell, with a search for lower electronic states, in our DFT code (405 atoms): 76 s on one H200.", "PBEsol relaxation of the host alone in the perfect supercell, with a search for lower electronic states, in our DFT code (216 atoms): 707 s on 16 vCPUs (AMD EPYC).", "PBEsol relaxation of the defect in the perfect supercell, with a search for lower electronic states, in our DFT code (216 atoms): 30 s on one H100.", "PBEsol single point of the host alone in the perfect supercell, on a finer mesh, in our DFT code (216 atoms): 22 s on one H200.", "PBEsol single point of the defect in the perfect supercell, on a finer mesh, in our DFT code (216 atoms): 20 s on one H100.", "r²SCAN single point of the defect in the perfect supercell, with a search for lower electronic states, in our DFT code (216 atoms): 40 s on one H100.", "r²SCAN single point of the host alone in the perfect supercell, with a search for lower electronic states, in our DFT code (216 atoms): 1,597 s on 16 vCPUs (AMD EPYC).", "RPBE single point of the defect in the perfect supercell, with a search for lower electronic states, in our DFT code (216 atoms): 25 s on one H100.", "RPBE single point of the host alone in the perfect supercell, with a search for lower electronic states, in our DFT code (216 atoms): 891 s on 16 vCPUs (AMD EPYC)."]}